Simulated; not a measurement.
{"reaction": "RhHF5 + BH3 → RhH2F4 + BH2F", "what": "Exchange of ligands in the gas: F on Rh changes places with H on the B of BH3.", "about": "One reaction of two uncharged molecules in the gas. The first is a precursor for atomic layer or chemical vapour deposition, a fragment of one or the product of its earlier exchanges, and the other a co-reactant, etchant, by-product or radical that it may meet. Such reactions run where doses overlap, and are only analogues of those on a surface. The reaction was listed by rule, so the same pair may react faster in another way, and its molecules may never have been made. Each is taken as a monomer, though some, such as BH3 and many of Al's, dimerise. Formulas show which atoms are joined, and no multiple bonds.", "method": {"program": "PySCF 2.15.1, in Gaussian basis sets with density fitting. Elements beyond Kr have scalar-relativistic core potentials, and lighter ones no relativity.", "search": "The learned potential OrbMol-v2 searched each molecule's shapes, conformers and spins. It sought the path from random guesses with the bonds half made, and by drawing the free molecules together, and followed each saddle down on both sides. Isomers of one complex are taken to interconvert freely.", "structures": "The lowest few forms of each molecule and the lowest path's saddles were relaxed in ωB97X-D3(BJ), in def2-TZVP with def2-SVP on C and H. So were that path's intermediates, and the reactants' complex and the deepest one where the potential binds them by over 34 kJ/mol, in one whole spin. That functional also gave the harmonic vibrations (by finite differences), the dipoles, the Mayer bond orders and the Hirshfeld charges, whose free atoms are spherical, spin-restricted Hartree–Fock ones.", "energies": "Single points on those structures in def2-TZVPD, with no counterpoise correction. ωB97M-V is the main method, and each molecule has the spin that is lowest in it. Open shells are unrestricted, and so is a singlet saddle, pair's complex or molecule with a partly filled d shell, where ωB97X-D3(BJ) finds that lower. Those states were tested for stability only in that functional, from which the others start. The d⁰ molecules of Cr, Ru and Os were tested too, unless a doubt says otherwise, but are taken as open shells only where all four functionals prefer that by 8 kJ/mol or more, since exact exchange favours it. Other singlet molecules are restricted and untested. r²SCAN has no exact exchange, and usually puts barriers too low. Spin–orbit coupling is left out, but for the levels of free O, OH and halogen atoms, which are from separate first-order PBE0 runs in our DFT code.", "CCSD(T)": "On restricted Hartree–Fock orbitals with a frozen core, in def2-TZVPP, plus MP2's change on going to def2-QZVPP. It isn't extrapolated to a complete basis. Transition metals' outer s and p shells, and the d shells of Ga to Br and In to I, are correlated in these valence bases with no counterpoise correction, which overbinds their saddles and complexes (by up to 26 kJ/mol, or 39%, in a few tests in MP2).", "thermal_terms": "Ideal gases at 1 bar, of rigid rotors with unscaled harmonic vibrations, each in one conformer. The entropy of modes under about 100 cm⁻¹ is damped by Grimme's formula. All the methods share these terms."}, "known_errors": ["Against measurements on small molecules, ωB97M-V missed three of our five marks. Its reaction enthalpies are off by 7 kJ/mol on average (8%) in 27 cases with no transition metal, which passed, and by 20 (24%) in 14 with one, which missed. Its 16 rates of abstraction are off threefold on average, which passed. Its 12 other rates are off twentyfold, and their changes between like cases by 106%, which missed. The worst are its only two of transition metals: Ti(NMe2)4 with NH3 is ten million times too slow, for no known reason, and Fe(CO)4 with H2, which changes spin, 20,000 times too fast. Its 20 activation energies are off by 7 kJ/mol (42%), which missed. In that order CCSD(T), which lacks that Ti case, is off by 6%, 16%, elevenfold, eightfold and 21%. Four more cases have no calculated rate. Nearly all the rates are of silanes and germanes, and none is of Mo, W, Ru, Rh or Ir, nor of an exchange between centres, a silylation, an addition to an oxo or a transfer of O.", "In 47 random cases with a rate, most of them small, a separate search from other random starts gave one over ten times higher in 1 (2%), by 300,000 times, and over ten times lower in 2.", "DFT refines only the potential's lowest saddle for a stage, unless that fails. "], "caution": "Some of these results are doubtful; see the notes after them.", "molecules": {"RhHF5": {"spin": "quartet", "other_spins_over_it_kJ_mol": {"doublet, as one determinant that mixes spins (⟨S²⟩ is 1.76 in ωB97M-V), so the pure spin's gap can be far from this": {"ωB97M-V": 28.7, "PW6B95-D3(BJ)": 49.9, "PBE0-D3(BJ)": 57.0, "r²SCAN-D4": 146.2}}, "reacting_bonds": ["Rh–F 1.90 Å, order 0.77"], "charges_e": ["Rh +0.92"], "dipole_D": 2.24, "symmetry_number": 1}, "BH3": {"spin": "singlet", "reacting_bonds": ["B–H 1.20 Å, order 0.98"], "charges_e": ["B +0.18"], "dipole_D": 0.0, "symmetry_number": 6}, "RhH2F4": {"spin": "quartet", "reacting_bonds": ["Rh–H 1.51 Å, order 0.87"], "charges_e": ["Rh +0.77"], "dipole_D": 0.02, "symmetry_number": 4}, "BH2F": {"spin": "singlet", "reacting_bonds": ["B–F 1.32 Å, order 1.21"], "charges_e": ["B +0.26"], "dipole_D": 0.79, "symmetry_number": 2}}, "reaction_enthalpy_at_298_K_kJ_mol": {"ωB97M-V": -230.2, "PW6B95-D3(BJ)": -220.8, "PBE0-D3(BJ)": -213.3, "r²SCAN-D4": -149.4, "CCSD(T)": -248.4, "range": "99.0 kJ/mol, 47% of their mean size", "signs": "agree"}, "of_which_zero_point_kJ_mol": -11.1, "reaction_entropy_at_298_K_J_mol_K": 22.2, "ωB97M-V_reaction_free_energy_at_1_bar_kJ_mol": {"100 °C": -238.7, "200 °C": -241.4, "300 °C": -244.2, "400 °C": -247.2}, "paths": [{"whole_spin": "quartet", "tries": 240, "path": "None was found, which doesn't show that the reaction is slow."}], "doubts": ["Some of these results are doubtful; see the notes after them."], "notes_on_the_results": {"caution": ["No doublet minimum was found for RhH2F4. In ωB97X-D3(BJ) every such start rearranged, the best to a form at least 426 kJ/mol lower, in which a new F–H bond has formed. So the values below are for a high-lying quartet, and not for what the pair would really form."], "doubts": ["CCSD(T) is unsure for RhHF5, whose T1 diagnostic is 0.085.", "In ωB97X-D3(BJ) RhHF5 has a doublet form at least 350 kJ/mol lower, in which a new F–H bond has formed and a ligand has left the Rh, so it may not last.", "In ωB97X-D3(BJ) RhH2F4 has a doublet form at least 426 kJ/mol lower, in which a new F–H bond has formed, so it may not last."]}, "run_times": ["search over shapes, conformers and spins, with the learned potential OrbMol-v2, 4 runs (4 to 7 atoms): 12 to 30 s each on 4 vCPUs (AMD EPYC).", "ωB97X-D3(BJ) relaxations and vibrations, and single points in four functionals, in PySCF, 2 runs (7 atoms): 3,082 to 6,149 s each on 16 vCPUs (AMD EPYC).", "ωB97X-D3(BJ) relaxations and vibrations, and single points in four functionals, in PySCF, 2 runs (4 atoms): 14 to 30 s each on 4 vCPUs (AMD EPYC).", "search for a reaction's path, with the learned potential OrbMol-v2, 2 runs (11 atoms): 237 to 264 s each on 16 vCPUs (AMD EPYC, Intel Xeon).", "ωB97X-D3(BJ) relaxation of a complex, in PySCF, 2 runs (11 atoms): 1,211 to 1,310 s each on 8 vCPUs (AMD EPYC).", "CCSD(T) in a triple-zeta basis, and MP2 in that and a quadruple-zeta one, in PySCF, 2 runs (7 atoms): 2,745 to 5,362 s each on 16 vCPUs (AMD EPYC).", "CCSD(T) in a triple-zeta basis, and MP2 in that and a quadruple-zeta one, in PySCF, 2 runs (4 atoms): 5 to 11 s each on 4 vCPUs (AMD EPYC)."]}